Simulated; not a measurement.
{"formula": "Y2AuSb4", "space_group": "P-4m2", "property": "orbital make-up of the electronic states", "method": {"name": "r²SCAN+rVV10, with Löwdin's projections of the states", "program": "our DFT code", "known_error": "In our tests on 61 crystals, our DFT code and VASP agreed within 0.05 eV on a centre and 1 point on a share nine times in ten, but another choice of orbitals often changes a share by 10 to 60% of itself, and typically moves a centre by 0.1 eV, or by 0.3 for an early metal's d and 0.7 for a metal's p."}, "notes": ["Our DFT code projects the states on free atoms' orbitals, made orthogonal by Löwdin's method, and our own script averages over energy, so counts and shares are approximate.", "A shell's centre is the mean energy of the middle 80% of its filled states, over all its element's atoms, and its marks are the means around their 10% and 90% points. Its count includes its share of the bonds, so a formally empty shell has one too.", "Energies are from the Fermi level, and states are counted down to −12 eV, or −17 for Y 4d, Sb 5s and Sb 5p. A shell may have gaps between its marks, so its centre is a mean and needn't be a level. Weight in a distant band can pull a mark far out, and the centre too.", "Densities of states are of both spins, and are converged to about 5%, except beside narrow peaks and in dips. Those at the Fermi level are averaged over about 0.1 eV, so beside a steep edge they take in its tail.", "The rest of the states lies in shells that aren't named, such as most elements' outer s, or in no orbital, as between the atoms. Most metals' empty p shells aren't projected on, so their neighbours' counts and shares take in part of that weight.", "The d shell of Y is wide enough to take in part of the neighbours' states, so its weight in the filled states and at the Fermi level can be too high.", "These states are calculated without spin–orbit coupling, which would split Au 5d and Sb 5p."], "values": {"filled_shells": {"Y 4d": {"electrons_per_atom": 2.2, "centre_eV": -2.6, "lower_mark_eV": null, "upper_mark_eV": -0.5}, "Au 5d": {"electrons_per_atom": 9.6, "centre_eV": -5.31, "lower_mark_eV": -6.2, "upper_mark_eV": -3.6}, "Sb 5s": {"electrons_per_atom": 1.6, "centre_eV": -9.32, "lower_mark_eV": -11.1, "upper_mark_eV": -4.3}, "Sb 5p": {"electrons_per_atom": 3.5, "centre_eV": -2.8, "lower_mark_eV": -6.2, "upper_mark_eV": -0.7}}, "states_at_the_fermi_level_per_eV_per_atom": 0.38, "mean_states_per_eV_per_atom_in_ranges_from_the_fermi_level": {"−1.5 to 0 eV": 0.54, "−0.3 to 0 eV": 0.43, "0 to 0.3 eV": 0.32, "0 to 1.5 eV": 0.26}, "shares_at_the_fermi_level_percent": {"Sb 5p": 62, "Y 4d": 24, "Sb 5s": 4, "Au 5d": 4, "the rest": 5}, "states_at_the_fermi_level_per_eV_per_atom_of_its_element": {"Y 4d": 0.32, "Au 5d": 0.11, "Sb 5s": 0.03, "Sb 5p": 0.42}}, "structure": {"cell": {"a": 4.363, "c": 9.632}, "sites": [["Y", "2g", 0, 0.5, 0.2428], ["Au", "1a", 0, 0, 0], ["Sb", "1c", 0.5, 0.5, 0.5], ["Sb", "1d", 0, 0, 0.5], ["Sb", "2g", 0, 0.5, 0.8379]], "relaxed_in": "r²SCAN+rVV10", "starting_structure": "a guess, made by putting other elements into a known structure and scaling its cell"}, "ground_state": {"method": "r²SCAN+rVV10", "program": "our DFT code", "energy_above_hull_meV_per_atom": 40, "magnetic_order": "none"}, "notes_on_the_results": {"notes": ["Part of Y 4d lies far down, among the s bands, which pull its lower mark down to −8.3 eV, so that isn't given as a value.", "Within 1.5 eV of the Fermi level the density of states, per eV and atom and averaged over about 0.1 eV, is highest (0.78) at the lower end of that range. Within 1.5 eV of the Fermi level it is lowest (0.16) at +1.00 eV."]}, "run_times": {"this_property": ["Our DFT code, r²SCAN+rVV10 single point with density of states (7 atoms, 256 k-points, 1,575-point k-mesh for the density of states): 25 s on 16 vCPUs (AMD EPYC)."]}}